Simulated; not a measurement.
{"material": "I4mm BaSrTi₂O₆(110) [perovskite (100)] on Fd-3m Ge(100)", "family": "junctions of semiconductors and insulators", "design": {"substrate": "Ge", "film": "BaSrTi2O6", "fit": 1}, "method": "One abrupt interface between two stoichiometric slabs in vacuum, at 0 K, with the film strained to the substrate. Indices are on the axes of each space group's standard setting. Each crystal was relaxed beforehand in r²SCAN+rVV10 in VASP. The learned potential PET-MAD ranked its faces and endings, and with D3 chose the arrangement, and but for magnetic metals and some other magnets set the film's thinning and inner displacements and each slab's far face, which DFT holds as they are. r²SCAN+rVV10 in our DFT code (PAW, 480 eV, dipole correction) relaxed up to 6 Å on each side of the interface, and the same atoms of each slab alone, for up to three pairs of endings. The values are those of the pair with the highest work of separation less the cost of its two cuts, which is the potential's less what the bare slabs gain in DFT. Band edges are those of the unstrained bulk crystals in HSE06, plus any spin–orbit shift from r²SCAN in VASP, lined up by the atoms' potentials in each slab's middle, and followed to the interface along any field there.", "check_against_measurements": {"summary": "The valence offsets were compared with published measurements on 103 pairs, whatever face was measured, and the conduction offsets on 40, many of them derived from measured gaps. They were 0.91 and 0.93 eV off (root mean square). Half of the valence offsets were within 0.38 eV, but 19 missed by over 1 eV, and the worst by 3.9 eV. Sorted afterwards, those with a face that is said to be made neutral by a partly filled plane, or with a warning of a field, did no better than predicting no change, and those with a gap of over 6 eV were about 1.2 eV off. The work and the dipole are unchecked. About a fifth of the library was added after this comparison: most of its magnets, ordered alloys and semimetals, every crystal of over 24 atoms, and those with Pr, Nd or a noble gas.", "properties": {"valence offset": {"bar": "missed, with a mean error in a change of 0.92 eV, against a bar of 0.35 and 1.76 for predicting no change", "least_change_taken_as_resolved": "0.95 eV"}, "conduction offset": {"bar": "missed, with a mean error in a change of 0.70 eV, against a bar of 0.35 and 1.42 for predicting no change", "least_change_taken_as_resolved": "0.95 eV"}}}, "known_limit": "Our DFT code often warns that a k-mesh, which is shifted off Γ, lacks the crystal's symmetry. For 107 bulk crystals with that warning, the HSE06 gaps were within 0.1 eV of VASP's. Its effect on the slabs is untested.", "warnings": ["BaSrTi₂O₆ is a small ordered cell, which stands for a crystal whose mixed atoms are usually disordered. Its gap and band edges may differ from a random one's by a few tenths of an eV.", "Nothing tests how far the two crystals would react in time, or whether this interface could be grown. Other faces, endings or oxygen contents can give very different values."], "caution": "Some of these results are doubtful; see the notes after them.", "substrate": {"formula": "Ge", "space_group": "Fd-3m", "lattice_lengths_A": [5.658, 5.658, 5.658], "face": "(100)", "cells_in_the_ending": 1, "outer_planes_before_relaxing": "Ge, Ge at 1.4 Å, Ge at 2.8 Å", "hse06_gap_eV": 0.67, "r2scan_rvv10_gap_without_spin_orbit_coupling_eV": 0.44, "spin_orbit_coupling_included": true, "bare_ionisation_energy_eV": 4.52, "bare_electron_affinity_eV": 3.85}, "film": {"formula": "BaSrTi2O6", "space_group": "I4mm", "lattice_lengths_A": [5.577, 5.577, 7.928], "face": "(110)", "cells_in_the_ending": 1, "outer_planes_before_relaxing": "Ti₂O₄, BaSrO₂ at 2.0 Å", "on_the_relaxed_bare_face": "each element's outermost atom lies at a depth of 0.0 Å for O, 0.1 Å for Ti, 1.8 Å for Sr and 1.9 Å for Ba", "note": "The lattice lengths are the unstrained crystal's, and the bare levels the strained film's.", "hse06_gap_eV": 3.31, "r2scan_rvv10_gap_without_spin_orbit_coupling_eV": 2.23, "spin_orbit_coupling_included": true, "bare_ionisation_energy_eV": 7.27, "bare_electron_affinity_eV": 3.96}, "fit": "1 cell of BaSrTi₂O₆(110) on 2 of Ge(100), with [1-1-1] along [001], in 32.0 Å² and 86 atoms; the film is strained by +1.5% and +0.9% in the plane and −0.5% along its normal", "values": {"valence_offset_eV": -3.11, "conduction_offset_eV": -0.48, "work_of_separation_J_per_m2": 1.07, "shortest_distance_across_A": 1.98, "interface_dipole_eV": -0.36, "alignment": "staggered (type II), with the lower conduction edge in BaSrTi₂O₆ and the higher valence edge in Ge"}, "standard_errors": {"work_of_separation_J_per_m2": 0.08, "valence_offset_eV": 0.28, "conduction_offset_eV": 0.28, "interface_dipole_eV": 1.71}, "definitions": {"valence_offset_eV": "The film's valence edge less the substrate's.", "conduction_offset_eV": "The film's conduction edge less the substrate's.", "work_of_separation_J_per_m2": "The energy to part the interface into two relaxed slabs, with the film still strained.", "shortest_distance_across_A": "The shortest distance between an atom of the substrate and one of the film.", "interface_dipole_eV": "How far joining raises the film's levels against the substrate's, from where a common vacuum level puts them.", "standard_errors": "Rough allowances for tied endings, a field in a slab, charge in r²SCAN's bands or a semimetal's gap on the k-mesh. They aren't statistical, and leave out the method's own error."}, "search": ["the learned potential PET-MAD, with D3's dispersion, relaxed 32 placings of 2 pairs of endings, and has a work of separation of 0.96 J/m² for this one", "Ge ends, before relaxing and in one cell of its face, in Ge, Ge at 1.4 Å, Ge at 2.8 Å", "BaSrTi₂O₆ ends, before relaxing and in one cell of its face, in Ti₂O₄, BaSrO₂ at 2.0 Å", "BaSrTi₂O₆'s indices are on its ordered cell's axes, and its (110) is the (100) face of its parent perovskite", "the far face of Ge, away from the interface, is capped with hydrogen, which the count of atoms includes"], "other_endings": ["in the same DFT with BaSrTi₂O₆ ending in BaSrO₂, Ti₂O₄ at 2.0 Å, which ranks 0.16 J/m² behind: valence offset −3.49 eV, conduction offset −0.86 eV, dipole −3.76 eV and work of separation 0.91 J/m², with a bare ionisation energy of 4.25 eV for BaSrTi₂O₆ and O–Ge nearest across (its joined cell's furthest atom, of Ge, moved 0.87 Å; less sure, for charge in r²SCAN's own bands)", "another pair of endings ties with the first, in this ranking or in the potential's alone, so its values could have come first"], "bonding": "shortest distance across 1.98 Å (O–Ge, the film's atom first); contacts within 1.17 times their covalent radii and 0.7 Å of both atoms' shortest: O–Ge 6.2 per nm² at 1.98–1.99 Å, Ti–Ge 6.2 per nm² at 2.57 Å", "structure": {"cell_A": [[4.001, 4.001, 0.0], [-4.001, 4.001, 0.0], [0.0, 0.0, 56.0]], "symbols": "Ge Ge Ge Ge Ge Ge Ge Ge Ge Ge Ge Ge Ge Ge Ge Ge H H Ge Ge Ge Ge Ge Ge Ge Ge Ge Ge Ge Ge Ge Ge Ge Ge H H Ba Sr O O O Ti Ti O O O Ba Sr O O O Ti Ti O O O Ba Sr O O O Ti Ti O O O Ba Sr O O O Ti Ti O O O Ba Sr O O O Ti Ti O O O", "substrate_atoms": 36, "positions_from_the_learned_potential_A": [[0.01, 2.01, 8.16], [0.0, 0.01, 9.54], [-2.0, 4.01, 10.95], [2.0, 2.0, 12.37], [-0.0, 2.0, 13.78], [-0.0, 4.0, 15.2], [2.0, 4.0, 16.61], [-2.0, 6.0, 18.03], [0.0, 2.0, 19.44], [0.0, 0.0, 20.86], [-2.0, 4.0, 22.27], [-2.0, 6.0, 23.69], [-0.0, 1.99, 25.1], [-3.94, 3.99, 26.53], [-1.93, 4.03, 27.95], [1.4, 2.02, 29.21], [1.19, 2.02, 7.22], [-1.19, 2.01, 7.22], [0.01, 6.01, 8.16], [0.0, 4.01, 9.54], [2.0, 4.01, 10.95], [-2.0, 2.0, 12.37], [-0.0, 6.0, 13.78], [-0.0, 8.0, 15.2], [-2.0, 4.0, 16.61], [-2.0, 2.0, 18.03], [0.0, 6.0, 19.44], [-0.0, 4.0, 20.86], [2.0, 4.0, 22.27], [2.0, 6.0, 23.69], [0.0, 5.99, 25.1], [0.07, 3.99, 26.53], [2.07, 4.02, 27.97], [1.39, 6.04, 29.18], [1.19, 6.02, 7.22], [-1.19, 6.01, 7.22], [-2.07, 3.81, 48.78], [1.9, 3.78, 48.5], [-0.04, 5.86, 48.78], [0.05, 1.94, 48.78], [-2.0, 5.85, 46.84], [-0.1, 5.79, 46.9], [-0.1, 1.79, 46.9], [-0.04, 3.88, 46.85], [-0.03, 7.88, 46.9], [2.0, 5.85, 46.9], [1.94, 3.82, 44.86], [-2.1, 3.79, 44.86], [-0.02, 1.87, 44.89], [0.03, 5.91, 44.88], [2.02, 5.88, 42.94], [-0.11, 1.78, 42.94], [-0.11, 5.78, 42.94], [0.0, 7.9, 42.95], [0.0, 3.9, 42.93], [-1.98, 5.88, 42.94], [-2.06, 3.83, 40.98], [1.91, 3.79, 40.98], [-0.01, 5.89, 40.98], [0.01, 1.9, 40.98], [-1.98, 5.88, 39.02], [-0.11, 5.78, 39.02], [-0.11, 1.78, 39.02], [0.0, 3.9, 39.03], [0.0, 7.9, 39.01], [2.02, 5.88, 39.02], [1.94, 3.83, 37.06], [-2.09, 3.79, 37.06], [-0.01, 1.89, 37.06], [0.01, 5.9, 37.06], [2.02, 5.87, 35.09], [-0.11, 1.78, 35.13], [-0.11, 5.78, 35.13], [-0.0, 7.91, 35.11], [-0.02, 3.91, 35.1], [-1.98, 5.88, 35.09], [-2.07, 3.82, 33.14], [1.9, 3.76, 33.15], [0.0, 5.9, 33.15], [0.03, 1.93, 33.15], [-2.0, 5.89, 31.06], [-0.12, 5.7, 31.25], [-0.14, 1.7, 31.25], [0.04, 3.94, 31.26], [3.87, 3.94, 31.28], [2.0, 5.99, 31.03]], "relaxed_positions_A": [[0.01, 2.01, 8.16], [0.0, 0.01, 9.54], [-2.0, 4.01, 10.95], [2.0, 2.0, 12.37], [0.0, 2.0, 13.78], [0.0, 4.0, 15.2], [2.0, 4.0, 16.61], [-2.0, 6.0, 18.03], [0.0, 2.0, 19.44], [0.0, 0.0, 20.86], [-2.0, 4.0, 22.27], [-2.0, 6.0, 23.69], [0.0, 1.99, 25.1], [-3.91, 3.99, 26.52], [-1.89, 4.03, 27.96], [1.39, 2.02, 29.17], [1.19, 2.02, 7.22], [-1.19, 2.01, 7.22], [0.01, 6.01, 8.16], [0.0, 4.01, 9.54], [2.0, 4.01, 10.95], [-2.0, 2.0, 12.37], [0.0, 6.0, 13.78], [0.0, 8.0, 15.2], [-2.0, 4.0, 16.61], [-2.0, 2.0, 18.03], [0.0, 6.0, 19.44], [0.0, 4.0, 20.86], [2.0, 4.0, 22.27], [2.0, 6.0, 23.69], [0.0, 6.0, 25.1], [0.1, 3.99, 26.52], [2.11, 4.02, 27.97], [1.39, 6.03, 29.16], [1.19, 6.02, 7.22], [-1.19, 6.01, 7.22], [-2.11, 3.83, 48.73], [1.86, 3.79, 48.45], [-0.07, 5.88, 48.73], [0.02, 1.96, 48.73], [-2.04, 5.86, 46.79], [-0.14, 5.8, 46.85], [-0.14, 1.81, 46.85], [-0.07, 3.9, 46.8], [-0.07, 7.9, 46.85], [1.96, 5.87, 46.85], [1.9, 3.84, 44.8], [-2.13, 3.81, 44.81], [-0.06, 1.89, 44.84], [-0.0, 5.93, 44.83], [1.99, 5.89, 42.89], [-0.15, 1.8, 42.89], [-0.15, 5.8, 42.89], [-0.04, 7.92, 42.9], [-0.03, 3.92, 42.88], [-2.01, 5.89, 42.89], [-2.1, 3.84, 40.93], [1.88, 3.81, 40.93], [-0.05, 5.91, 40.93], [-0.02, 1.92, 40.93], [-2.01, 5.89, 38.97], [-0.15, 5.8, 38.97], [-0.15, 1.8, 38.97], [-0.04, 3.92, 38.98], [-0.03, 7.92, 38.96], [1.99, 5.89, 38.97], [1.9, 3.84, 37.01], [-2.13, 3.81, 37.01], [-0.05, 1.91, 37.01], [-0.02, 5.92, 37.01], [1.98, 5.9, 35.05], [-0.15, 1.79, 35.06], [-0.15, 5.79, 35.06], [-0.04, 7.93, 35.06], [-0.06, 3.92, 35.05], [-2.02, 5.9, 35.04], [-2.12, 3.84, 33.08], [1.85, 3.79, 33.06], [-0.04, 5.91, 33.1], [-0.01, 1.94, 33.1], [-2.05, 5.93, 31.08], [-0.16, 5.73, 31.19], [-0.18, 1.73, 31.19], [-0.04, 3.95, 31.2], [3.84, 3.95, 31.22], [1.94, 5.96, 31.06]], "largest_force_eV_per_A": 0.078}, "notes_on_the_results": {"warnings": ["In r²SCAN's narrower gaps the two crystals' bands overlap, so charge that passes between them may make the offsets too small."]}, "run_times": ["structure search with the learned potential PET-MAD and D3 (86 atoms): 315 s on 16 vCPUs (AMD EPYC).", "r²SCAN+rVV10 potentials and edges of a bulk crystal in our DFT code, 2 runs (2 to 10 atoms): 3 to 10 s each on 16 vCPUs (AMD EPYC).", "HSE06 band edges of a bulk crystal in our DFT code, 2 runs (2 to 10 atoms): 4 to 11 s each on 16 vCPUs (AMD EPYC).", "r²SCAN+rVV10 relaxation of a slab in our DFT code, 5 runs (36 to 86 atoms): 47 to 508 s each on 16 vCPUs (AMD EPYC, Intel Xeon).", "r²SCAN+rVV10 single point of a slab in our DFT code, 5 runs (36 to 86 atoms): 18 to 79 s each on 16 vCPUs (AMD EPYC)."]}